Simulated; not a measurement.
{"series": "The wires of PtAl2 (fluorite) along [100]", "what_changes": "the diameter, and with it the cross-section's shape and any surplus element", "about": "These values are gathered from the members' own records, and the series may have further members that aren't given here. A pair of members is compared in the methods that have both. The methods disagree on it if two put it in opposite orders, each by more than any stated margin, and it's otherwise too close to tell if one is within that margin. Signs are counted likewise. A percentage is null where the mean size is within the margin. Agreement between methods doesn't show that they're right.", "quantities": [{"quantity": "the ballistic conductance per area along [100], in 1/(fΩ m²)", "methods_and_checks": ["Plane-wave DFT in VASP, for perfect, free-standing cuts through the crystal, relaxed in r²SCAN in their shortest repeat, and scaled to each other method's lattice. PBEsol+SOC has spin–orbit coupling. Sizes are nominal. The ballistic conductance counts the open channels at 300 K, and isn't a resistivity. It hasn't been checked against measurements."], "members": [{"member": "0.47 nm, of Al4Pt2", "note": "In PBEsol+SOC it has a gap, so only thermal carriers conduct, and their number is very unsure, as these functionals usually underestimate gaps. The work function is then counted from within that gap.", "r²SCAN": 0.874, "PBEsol": 0.879, "RPBE": 0.853, "PBEsol+SOC": 0.536}, {"member": "0.58 nm, of Al6Pt3", "note": "In r²SCAN, PBEsol, RPBE and PBEsol+SOC it has a gap, so only thermal carriers conduct, and their number is very unsure, as these functionals usually underestimate gaps. The work function is then counted from within that gap.", "r²SCAN": 0.0003, "PBEsol": 0.0017, "RPBE": 0.0047, "PBEsol+SOC": 0.0016}, {"member": "0.82 nm, of Al12Pt6", "r²SCAN": 0.581, "PBEsol": 0.589, "RPBE": 0.573, "PBEsol+SOC": 0.378}, {"member": "0.94 nm, of Al16Pt8", "r²SCAN": 0.577, "PBEsol": 0.599, "RPBE": 0.572, "PBEsol+SOC": 0.561}, {"member": "1.15 nm, of Al24Pt12", "note": "An atom moved by 0.7 Å from the ideal cut, so this has partly rebuilt itself, and may no longer have the named faces or the crystal's packing.", "r²SCAN": 0.441, "PBEsol": 0.44, "RPBE": 0.424, "PBEsol+SOC": 0.415}], "agreement": {"margin": 0.03, "all methods": {"on_each_member's_sign": {"agree": 4, "disagree": 0, "too_close_to_tell": 1}, "on_each_pair's_order": {"agree": 7, "disagree": 1, "too_close_to_tell": 2}}, "PBEsol against r²SCAN": {"on_each_member's_sign": {"agree": 4, "disagree": 0, "too_close_to_tell": 1}, "on_each_pair's_order": {"agree": 9, "disagree": 0, "too_close_to_tell": 1}, "mean_difference": 0.00708, "mean_absolute_difference_as_percent_of_the_mean_size": 1.5, "mean_absolute_difference_in_changes_between_members_as_percent_of_their_mean_size": 2.8}, "RPBE against r²SCAN": {"on_each_member's_sign": {"agree": 4, "disagree": 0, "too_close_to_tell": 1}, "on_each_pair's_order": {"agree": 9, "disagree": 0, "too_close_to_tell": 1}, "mean_difference": -0.00932, "mean_absolute_difference_as_percent_of_the_mean_size": 2.2, "mean_absolute_difference_in_changes_between_members_as_percent_of_their_mean_size": 3.3}, "PBEsol+SOC against r²SCAN": {"on_each_member's_sign": {"agree": 4, "disagree": 0, "too_close_to_tell": 1}, "on_each_pair's_order": {"agree": 7, "disagree": 1, "too_close_to_tell": 2}, "mean_difference": -0.116, "mean_absolute_difference_as_percent_of_the_mean_size": 23.6, "mean_absolute_difference_in_changes_between_members_as_percent_of_their_mean_size": 45.9}}}, {"quantity": "the excess energy over the bulk and any surplus element, for the nominal surface, in J/m²", "methods_and_checks": ["Plane-wave DFT in VASP, for perfect, free-standing cuts through the crystal, relaxed in r²SCAN in their shortest repeat, and scaled to each other method's lattice. PBEsol+SOC has spin–orbit coupling. Sizes are nominal. The ballistic conductance counts the open channels at 300 K, and isn't a resistivity. It hasn't been checked against measurements."], "members": [{"member": "0.47 nm, of Al4Pt2", "note": "In PBEsol+SOC it has a gap, so only thermal carriers conduct, and their number is very unsure, as these functionals usually underestimate gaps. The work function is then counted from within that gap.", "r²SCAN": 1.71, "PBEsol": 1.73, "RPBE": 1.35}, {"member": "0.58 nm, of Al6Pt3", "note": "In r²SCAN, PBEsol, RPBE and PBEsol+SOC it has a gap, so only thermal carriers conduct, and their number is very unsure, as these functionals usually underestimate gaps. The work function is then counted from within that gap.", "r²SCAN": 1.69, "PBEsol": 1.72, "RPBE": 1.34}, {"member": "0.82 nm, of Al12Pt6", "r²SCAN": 1.71, "PBEsol": 1.74, "RPBE": 1.37}, {"member": "0.94 nm, of Al16Pt8", "r²SCAN": 1.66, "PBEsol": 1.69, "RPBE": 1.34}, {"member": "1.15 nm, of Al24Pt12", "note": "An atom moved by 0.7 Å from the ideal cut, so this has partly rebuilt itself, and may no longer have the named faces or the crystal's packing.", "r²SCAN": 1.67, "PBEsol": 1.7, "RPBE": 1.34}], "agreement": {"margin": 0.03, "all methods": {"on_each_member's_sign": {"agree": 5, "disagree": 0}, "on_each_pair's_order": {"agree": 0, "disagree": 0, "too_close_to_tell": 10}}, "PBEsol against r²SCAN": {"on_each_member's_sign": {"agree": 5, "disagree": 0}, "on_each_pair's_order": {"agree": 3, "disagree": 0, "too_close_to_tell": 7}, "mean_difference": 0.028, "mean_absolute_difference_as_percent_of_the_mean_size": 1.7, "mean_absolute_difference_in_changes_between_members_as_percent_of_their_mean_size": null}, "RPBE against r²SCAN": {"on_each_member's_sign": {"agree": 5, "disagree": 0}, "on_each_pair's_order": {"agree": 0, "disagree": 0, "too_close_to_tell": 10}, "mean_difference": -0.34, "mean_absolute_difference_as_percent_of_the_mean_size": 20.1, "mean_absolute_difference_in_changes_between_members_as_percent_of_their_mean_size": null}}}]}